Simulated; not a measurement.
{"material": "Fd-3m Si(110) on F-43m ZnS(110)", "family": "junctions of semiconductors and insulators", "design": {"substrate": "ZnS", "film": "Si", "fit": 1}, "method": "One abrupt interface between two stoichiometric slabs in vacuum, at 0 K, with the film strained to the substrate. Indices are on the axes of each space group's standard setting. Each crystal was relaxed beforehand in r²SCAN+rVV10 in VASP. The learned potential PET-MAD ranked its faces and endings, and with D3 chose the arrangement, and but for magnetic metals and some other magnets set the film's thinning and inner displacements and each slab's far face, which DFT holds as they are. r²SCAN+rVV10 in our DFT code (PAW, 480 eV, dipole correction) relaxed up to 6 Å on each side of the interface, and the same atoms of each slab alone, for up to three pairs of endings. The values are those of the pair with the highest work of separation less the cost of its two cuts, which is the potential's less what the bare slabs gain in DFT. Band edges are those of the unstrained bulk crystals in HSE06, plus any spin–orbit shift from r²SCAN in VASP, lined up by the atoms' potentials in each slab's middle, and followed to the interface along any field there.", "check_against_measurements": {"summary": "The valence offsets were compared with published measurements on 103 pairs, whatever face was measured, and the conduction offsets on 40, many of them derived from measured gaps. They were 0.91 and 0.93 eV off (root mean square). Half of the valence offsets were within 0.38 eV, but 19 missed by over 1 eV, and the worst by 3.9 eV. Sorted afterwards, those with a face that is said to be made neutral by a partly filled plane, or with a warning of a field, did no better than predicting no change, and those with a gap of over 6 eV were about 1.2 eV off. The work and the dipole are unchecked. About a fifth of the library was added after this comparison: most of its magnets, ordered alloys and semimetals, every crystal of over 24 atoms, and those with Pr, Nd or a noble gas.", "properties": {"valence offset": {"bar": "missed, with a mean error in a change of 0.92 eV, against a bar of 0.35 and 1.76 for predicting no change", "least_change_taken_as_resolved": "0.95 eV"}, "conduction offset": {"bar": "missed, with a mean error in a change of 0.70 eV, against a bar of 0.35 and 1.42 for predicting no change", "least_change_taken_as_resolved": "0.95 eV"}}}, "known_limit": "Our DFT code often warns that a k-mesh, which is shifted off Γ, lacks the crystal's symmetry. For 107 bulk crystals with that warning, the HSE06 gaps were within 0.1 eV of VASP's. Its effect on the slabs is untested.", "warnings": ["Nothing tests how far the two crystals would react in time, or whether this interface could be grown. Other faces, endings or oxygen contents can give very different values."], "caution": "Some of these results are doubtful; see the notes after them.", "substrate": {"formula": "ZnS", "space_group": "F-43m", "lattice_lengths_A": [5.37, 5.37, 5.37], "face": "(110)", "cells_in_the_ending": 1, "outer_planes_before_relaxing": "ZnS, ZnS at 1.9 Å", "on_the_relaxed_bare_face": "each element's outermost atom lies at a depth of 0.0 Å for S and 0.6 Å for Zn", "hse06_gap_eV": 3.4, "r2scan_rvv10_gap_without_spin_orbit_coupling_eV": 2.7, "spin_orbit_coupling_included": true, "bare_ionisation_energy_eV": 6.79, "bare_electron_affinity_eV": 3.39}, "film": {"formula": "Si", "space_group": "Fd-3m", "lattice_lengths_A": [5.431, 5.431, 5.431], "face": "(110)", "cells_in_the_ending": 1, "outer_planes_before_relaxing": "Si₂, Si₂ at 1.9 Å", "note": "The lattice lengths are the unstrained crystal's, and the bare levels the strained film's.", "hse06_gap_eV": 1.12, "r2scan_rvv10_gap_without_spin_orbit_coupling_eV": 0.72, "spin_orbit_coupling_included": false, "bare_ionisation_energy_eV": 5.44, "bare_electron_affinity_eV": 4.32}, "fit": "1 cell of Si(110) on 1 of ZnS(110), with [1-10] along [1-10], in 20.4 Å² and 46 atoms; the film is strained by −1.1% and −1.1% in the plane and +0.7% along its normal", "values": {"valence_offset_eV": 1.69, "conduction_offset_eV": -0.6, "work_of_separation_J_per_m2": 2.12, "shortest_distance_across_A": 2.24, "interface_dipole_eV": 0.33, "alignment": "straddling (type I), with the lower conduction edge in Si and the higher valence edge in Si"}, "standard_errors": {}, "definitions": {"valence_offset_eV": "The film's valence edge less the substrate's.", "conduction_offset_eV": "The film's conduction edge less the substrate's.", "work_of_separation_J_per_m2": "The energy to part the interface into two relaxed slabs, with the film still strained.", "shortest_distance_across_A": "The shortest distance between an atom of the substrate and one of the film.", "interface_dipole_eV": "How far joining raises the film's levels against the substrate's, from where a common vacuum level puts them."}, "search": ["the learned potential PET-MAD, with D3's dispersion, relaxed 32 placings, and has a work of separation of 2.11 J/m² for this one", "ZnS ends, before relaxing and in one cell of its face, in ZnS, ZnS at 1.9 Å", "Si ends, before relaxing and in one cell of its face, in Si₂, Si₂ at 1.9 Å", "the far face of Si, away from the interface, is capped with hydrogen, which the count of atoms includes"], "other_endings": [], "bonding": "shortest distance across 2.24 Å (Si–S, the film's atom first); contacts within 1.17 times their covalent radii and 0.7 Å of both atoms' shortest: Si–S 4.9 per nm² at 2.24 Å, Si–Zn 4.9 per nm² at 2.34 Å", "structure": {"cell_A": [[3.798, 0.0, 0.0], [0.0, 5.37, 0.0], [0.0, 0.0, 56.0]], "symbols": "Zn S Zn S Zn S Zn S Zn S Zn S Zn S Zn S Zn S Zn S Si Si Si Si Si Si Si Si Si Si Si Si Si Si Si Si Si Si Si Si Si Si Si Si H H", "substrate_atoms": 20, "positions_from_the_learned_potential_A": [[1.9, 3.07, 7.78], [3.8, 4.12, 7.21], [0.0, 5.37, 9.15], [1.9, 1.34, 9.25], [1.9, 2.7, 11.16], [0.0, 4.05, 11.11], [3.8, 5.37, 13.03], [1.9, 1.34, 13.03], [1.9, 2.69, 14.93], [3.8, 4.03, 14.93], [0.0, 0.0, 16.83], [1.9, 1.34, 16.83], [1.9, 2.69, 18.73], [0.0, 4.03, 18.73], [3.8, 0.01, 20.6], [1.9, 1.35, 20.65], [1.9, 2.71, 22.53], [3.8, 4.04, 22.5], [3.79, 5.2, 24.53], [1.9, 1.28, 24.43], [3.79, 4.97, 47.59], [1.9, 0.95, 47.58], [1.89, 2.28, 45.66], [3.79, 3.64, 45.67], [3.79, 4.96, 43.74], [1.89, 0.94, 43.74], [1.89, 2.27, 41.81], [3.79, 3.63, 41.81], [3.79, 4.96, 39.88], [1.89, 0.94, 39.88], [1.89, 2.27, 37.94], [3.79, 3.63, 37.94], [3.79, 4.96, 36.01], [1.89, 0.94, 36.01], [1.89, 2.27, 34.07], [3.79, 3.63, 34.07], [3.79, 4.96, 32.14], [1.89, 0.94, 32.14], [1.89, 2.27, 30.2], [3.79, 3.63, 30.23], [3.79, 4.96, 28.31], [1.89, 0.94, 28.26], [1.9, 2.38, 26.38], [0.0, 3.72, 26.34], [3.8, 4.08, 48.79], [1.9, 1.84, 48.79]], "relaxed_positions_A": [[1.9, 3.07, 7.78], [3.8, 4.12, 7.21], [0.0, 5.37, 9.15], [1.9, 1.34, 9.25], [1.9, 2.7, 11.16], [0.0, 4.05, 11.11], [3.8, 5.37, 13.03], [1.9, 1.34, 13.03], [1.9, 2.69, 14.93], [3.8, 4.03, 14.93], [0.0, 0.0, 16.83], [1.9, 1.34, 16.83], [1.9, 2.69, 18.73], [0.0, 4.03, 18.73], [3.8, 0.01, 20.61], [1.9, 1.35, 20.64], [1.9, 2.71, 22.53], [3.8, 4.03, 22.49], [3.79, 5.2, 24.52], [1.9, 1.28, 24.43], [3.8, 4.98, 47.61], [1.9, 0.96, 47.6], [1.9, 2.29, 45.68], [3.8, 3.65, 45.69], [3.8, 4.97, 43.76], [1.9, 0.95, 43.76], [1.89, 2.28, 41.83], [3.79, 3.64, 41.83], [3.79, 4.97, 39.9], [1.89, 0.95, 39.9], [1.89, 2.28, 37.96], [3.79, 3.64, 37.96], [3.79, 4.97, 36.03], [1.89, 0.95, 36.03], [1.89, 2.28, 34.09], [3.79, 3.64, 34.09], [3.79, 4.97, 32.16], [1.89, 0.95, 32.16], [1.9, 2.28, 30.21], [3.79, 3.64, 30.24], [3.79, 4.96, 28.31], [1.9, 0.94, 28.26], [1.9, 2.38, 26.38], [-0.0, 3.72, 26.34], [3.8, 4.09, 48.81], [1.9, 1.85, 48.81]], "largest_force_eV_per_A": 0.018}, "notes_on_the_results": {"warnings": ["Alone, the slab of Si has states deep in its gap, as a face that isn't fully reconstructed does. Its bare levels, the dipole and the work may therefore be far from a real surface's, and so may the line-up where the crystals hardly bond."]}, "run_times": ["structure search with the learned potential PET-MAD and D3 (46 atoms): 97 s on 16 vCPUs (AMD EPYC).", "r²SCAN+rVV10 potentials and edges of a bulk crystal in our DFT code, 2 runs (2 atoms): 4 to 5 s each on 16 vCPUs (AMD EPYC, Intel Xeon).", "HSE06 band edges of a bulk crystal in our DFT code, 2 runs (2 atoms): 6 to 9 s each on 16 vCPUs (Intel Xeon).", "r²SCAN+rVV10 relaxation of a slab in our DFT code, 3 runs (20 to 46 atoms): 14 to 85 s each on 16 vCPUs (AMD EPYC, Intel Xeon).", "r²SCAN+rVV10 single point of a slab in our DFT code, 3 runs (20 to 46 atoms): 9 to 38 s each on 16 vCPUs (AMD EPYC, Intel Xeon)."]}